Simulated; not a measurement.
{"formula": "Y4MnSe7", "space_group": "Cm", "property": "surface energy and band edges", "of": {"face": "(1 0 1)", "terminations": ["Se, with Se at 0.21 Å, Se at 0.76 Å and Y at 1.19 Å beneath it as cut", "Se, with Se at 0.20 Å and Se at 1.04 Å beneath it as cut"]}, "method": {"name": "r²SCAN+rVV10 on a slab, with HSE06 for the band edges that are marked so", "program": "dft", "known_error": "We haven't tested such a face's values against measurement."}, "notes": ["The slab was started in the crystal's magnetic order, and no other was tried at the face.", "The moments are sizes, for each element's outermost atoms, however deep those lie. Each is within a sphere whose radius is about 0.4 of its atom's shortest bond, so a change in that bond at the face changes the value by that alone.", "The cut breaks 8.9 Y–Se (2.81 to 3.50 Å) and 2.5 Mn–Se (2.63 to 2.74 Å) bonds per nm², for the two new faces together.", "The slab's two sides differ, so its energy and stress are their means, and any pair of numbers is in the order of the terminations.", "The slab's atoms weren't shaken in DFT, so any distortion that orders the orbitals at the face may have been missed. In our tests with a U on six faces whose ions have a choice of orbitals, shaking lowered two surface energies, by 12 and 23%.", "The slab is bare and stoichiometric. A learned potential (PET-OMat) chose its cut and starting positions, from which r²SCAN+rVV10 relaxed it, with its middle held. A reconstruction may have been missed.", "The remaining notes are on the crystal's structure and ground state.", "Without a U, the gap in r²SCAN+rVV10 of a compound with moments on an open d shell can be several times too narrow.", "r²SCAN+rVV10 can choose the wrong magnetic order, or give one to a crystal that really has none."], "caution": "Some of these results are doubtful; see the notes after them.", "values": {"mean_surface_energy_J_per_m2": 0.61, "ionisation_energy_eV": null, "electron_affinity_eV": null, "mean_tensile_surface_stress_averaged_over_directions_N_per_m": 0.8, "outer_atoms_move_out_from_slab_middle_A": [{"Se": -0.2}, {"Se": -0.12}], "moment_within_spheres_of_topmost_atoms_μB": [{"Mn": 4.41}, {"Mn": 4.27}], "their_moment_within_spheres_in_the_crystal_μB": [{"Mn": 4.39}, {"Mn": 4.39}]}, "structure": {"cell": {"a": 13.043, "b": 3.947, "c": 11.974, "beta": 105.32}, "sites": [["Y", "2a", 0, 0, 0], ["Y", "2a", 0.121, 0, 0.4387], ["Y", "2a", 0.307, 0, 0.2], ["Y", "2a", 0.6928, 0, 0.794], ["Mn", "2a", 0.8901, 0, 0.5827], ["Se", "2a", 0.0354, 0, 0.7819], ["Se", "2a", 0.2757, 0, 0.6528], ["Se", "2a", 0.3383, 0, 0.9529], ["Se", "2a", 0.5096, 0, 0.5215], ["Se", "2a", 0.6612, 0, 0.0563], ["Se", "2a", 0.7516, 0, 0.3659], ["Se", "2a", 0.967, 0, 0.2224]], "relaxed_in": "r²SCAN+rVV10", "starting_structure": "a guess, made by putting other elements into another crystal's structure, and relaxing or resizing it with learned potentials", "slab": {"atoms": 120, "thickness_A": 18.9, "surface_cell": {"a": 7.89, "b": 20.29, "gamma": 78.8}}}, "ground_state": {"method": "r²SCAN+rVV10", "program": "dft", "energy_above_hull_meV_per_atom": 22, "magnetic_order": "antiferromagnetic"}, "notes_on_the_results": {"notes": ["Once relaxed, the slab seems to have an electric field inside, which tilts its levels from one face to the other. So its levels are unreliable, and aren't given as values.", "Relaxing moves Mn atoms by up to 1.5 Å, so the values are of a face that has rearranged, and may no longer end as it was cut."]}, "run_times": {"this_property": ["The learned potential PET-OMat, first guess at the structure, which DFT may not use (24 atoms): 9 s on 4 vCPUs (AMD EPYC).", "The learned potential PET-OMat, screening and relaxations of candidate slabs, 4 runs (at most 96 atoms): from 92 s (1 face) to 7.1 min (13 faces) on 16 vCPUs, summing to 12 min.", "r²SCAN+rVV10 single point, 19 runs (spin-polarised): from 38 s (24 atoms, 56 k-points) to 47 min (48 atoms, 56 k-points, cell with vacuum) on 16 vCPUs, summing to 2.9 h.", "r²SCAN+rVV10 single point, 5 runs (spin-polarised, cell with vacuum): from 5.8 min (120 atoms, 21 k-points) to 25 min (120 atoms, 28 k-points) on 32 vCPUs, summing to 66 min.", "r²SCAN+rVV10 relaxation in a fixed cell, 3 runs (72 atoms, 6 k-points, spin-polarised, cell with vacuum): from 3.1 min (7 steps) to 7.9 min (11 steps) on 16 vCPUs (AMD EPYC), summing to 17 min.", "r²SCAN+rVV10 relaxation in a fixed cell, 3 runs (spin-polarised, cell with vacuum): from 3.8 min (72 atoms, 15 k-points, 5 steps) to 30 min (120 atoms, 15 k-points, 9 steps) on 32 vCPUs, summing to 40 min.", "r²SCAN+rVV10 single point with band energies, 3 runs (spin-polarised): from 16 s (24 atoms, 18 k-points, bands at 1 k-point) to 26 min (120 atoms, 8 k-points, bands at 11 k-points, cell with vacuum) on 16 vCPUs, summing to 27 min.", "HSE06 single point with band energies (24 atoms, 18 k-points, bands at 3 k-points, spin-polarised): 68 s on 32 vCPUs (AMD EPYC).", "PBEsol+U single point (24 atoms, 6 k-points, spin-polarised): 23 s on 4 vCPUs (AMD EPYC).", "HSE06 single point (24 atoms, 18 k-points, spin-polarised): 75 s on 32 vCPUs (AMD EPYC).", "HSE06 single point (72 atoms, 3 k-points, spin-polarised, cell with vacuum): 24 min on 16 vCPUs (Intel Xeon).", "Together these used 125 vCPU-hours.", "These runs were for 6 cuts of its faces together."]}}